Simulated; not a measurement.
{"series": "Pairs of a vacancy of O with a defect on a site of Hf in monoclinic HfO2, at the charge +1", "what_changes": "the partner", "about": "These values are gathered from the members' own records, and the series may have further members that aren't given here. A pair of members is compared in the methods that have both. The methods disagree on it if two put it in opposite orders, each by more than any stated margin, and it's otherwise too close to tell if one is within that margin. Signs are counted likewise. A percentage is null where the mean size is within the margin. Agreement between methods doesn't show that they're right.", "quantities": [{"quantity": "the relaxation volume with the Fermi level tied to the conduction band's edge, in Å³", "methods_and_checks": ["Plane-wave PAW DFT, from supercells' stresses, with each method on its own lattice. Against measurements, and as a share of their mean size, HSE06 missed the volumes of 12 dopants in Si, Ge, GaAs and diamond by 20% on average, the pressure shifts of 16 levels in Si, Ge, GaAs and InP by 19%, and the traceless dipoles of 6 defects in Si and diamond by 26%, with every clear sign right. Most of those levels' shifts are largely the band's own. No other host was checked, and so no oxide or nitride."], "members": [{"member": "Al on a site of Hf", "HSE06": -3.9, "DD-r²SCAN": -3.0, "r²SCAN": -3.2}, {"member": "In on a site of Hf", "HSE06": 1.8, "DD-r²SCAN": 2.5, "r²SCAN": 2.5, "HSEsol": 2.9}, {"member": "La on a site of Hf", "HSE06": 8.4, "DD-r²SCAN": 8.3, "r²SCAN": 8.3}, {"member": "Lu on a site of Hf", "HSE06": 3.7, "DD-r²SCAN": 4.6, "r²SCAN": 4.2}, {"member": "Nb on a site of Hf", "HSE06": -3.9, "DD-r²SCAN": -3.2, "r²SCAN": -3.3}, {"member": "Sc on a site of Hf", "HSE06": -0.8, "DD-r²SCAN": 0.2, "r²SCAN": -0.1}, {"member": "Ti on a site of Hf", "HSE06": -3.1, "DD-r²SCAN": -2.3, "r²SCAN": -3.3}, {"member": "W on a site of Hf", "HSE06": -5.0, "DD-r²SCAN": -4.1, "r²SCAN": -4.5}, {"member": "Y on a site of Hf", "HSE06": 5.0, "DD-r²SCAN": 6.1, "r²SCAN": 5.9}], "agreement": {"margin": 0.7, "all methods": {"on_each_member's_sign": {"agree": 8, "disagree": 0, "too_close_to_tell": 1}, "on_each_pair's_order": {"agree": 33, "disagree": 0, "too_close_to_tell": 3}}, "DD-r²SCAN against HSE06": {"on_each_member's_sign": {"agree": 8, "disagree": 0, "too_close_to_tell": 1}, "on_each_pair's_order": {"agree": 34, "disagree": 0, "too_close_to_tell": 2}, "mean_difference": 0.767, "mean_absolute_difference_as_percent_of_the_mean_size": 19.9, "mean_absolute_difference_in_changes_between_members_as_percent_of_their_mean_size": 6.2}, "r²SCAN against HSE06": {"on_each_member's_sign": {"agree": 8, "disagree": 0, "too_close_to_tell": 1}, "on_each_pair's_order": {"agree": 33, "disagree": 0, "too_close_to_tell": 3}, "mean_difference": 0.478, "mean_absolute_difference_as_percent_of_the_mean_size": 13.8, "mean_absolute_difference_in_changes_between_members_as_percent_of_their_mean_size": 7.4}}}]}